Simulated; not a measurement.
{"formula": "YAg2IO6", "space_group": "R-3", "property": "effective masses", "method": {"name": "r²SCAN without spin–orbit coupling or phonons, as the bare bands' conductivity masses, averaged over each edge's carriers at 300 K", "program": "The DFT code and BoltzTraP2 26.3.1", "known_error": "We have no test on bands as narrow as its holes', whose masses depend strongly on the functional, and whose real carriers often hop as small polarons, while in our tests the electrons' masses of 12 semiconductors were 8% off HSE06's."}, "notes": ["A carrier's mass is the harmonic mean over directions.", "The distance to the next band is the least at one k-point, among the states within 0.1 eV of the edge.", "Spin–orbit coupling on its heavy atoms can change the masses markedly.", "Coordinates of k are in the reciprocal axes of the conventional cell.", "The remaining notes are on the crystal's structure and ground state.", "r²SCAN puts Cu's and Ag's filled d levels too high, so such a compound's gap is typically 0.8 to 1.5 eV too narrow, and can close."], "caution": "Some of these results are doubtful; see the notes after them.", "values": {"electron_mass_mₑ": 0.37, "electron_masses_by_direction_mₑ": {"in the ab plane": 0.36, "along c": 0.38}, "electron_density_of_states_mass_mₑ": 0.36, "effective_density_of_conduction_states_at_300_K_per_cm3": 5.4e+18, "conduction_bottom_at": "Γ", "distance_to_the_next_conduction_band_eV": 2.53, "hole_mass_mₑ": 3.4, "hole_masses_by_direction_mₑ": {"in the ab plane": 3.0, "along c": 4.9}, "hole_density_of_states_mass_mₑ": 7.9, "effective_density_of_valence_states_at_300_K_per_cm3": 5.6e+20, "valence_top_at": "zone-boundary point k = (0.5, 0, 0.5)", "distance_to_the_next_valence_band_eV": 0.0}, "structure": {"cell": {"a": 5.653, "c": 14.097}, "sites": [["Ag", "6c", 0, 0, 0.2497], ["Y", "3a", 0, 0, 0], ["I", "3b", 0, 0, 0.5], ["O", "18f", 0.0349, 0.4313, 0.2436]], "relaxed_in": "r²SCAN", "starting_structure": "a guess, made by putting other elements into another crystal's structure, and relaxing or resizing it with learned potentials"}, "ground_state": {"method": "r²SCAN", "program": "dft", "energy_above_hull_meV_per_atom": 8, "magnetic_order": "none"}, "notes_on_the_results": {"notes": ["With spin–orbit coupling the valence top is at Γ, so the holes' masses may differ from these."]}, "run_times": {"this_property": ["r²SCAN single point with band energies (10 atoms, 4×4×4 k-mesh, bands at 74 k-points): 12 s on 4 vCPUs (Intel Xeon).", "r²SCAN single point with band energies, 4 runs (10 atoms, 4×4×4 k-mesh): from 4 s (bands at 268 k-points) to 11 s (bands at 287 k-points) on 16 vCPUs, summing to 34 s.", "BoltzTraP2, band interpolation and Boltzmann transport (10 atoms, 6 bands, 593 irreducible k-points): 8 s on 4 vCPUs (AMD EPYC).", "Together these used 10 vCPU-minutes."]}}